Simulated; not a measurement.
{"formula": "CrCm2N4", "space_group": "Pnma", "property": "magnetic ground state among collinear orders", "method": {"name": "r²SCAN", "program": "dft", "known_error": "On compounds of Ce, Yb and the actinides in our tests, it told rightly whether a magnet has a net moment or is an antiferromagnet in 29 of 41, and gave moments to 30 of 43 that have no magnetic order."}, "notes": ["The moments are spins alone, and a site's is that within a sphere whose radius is about 0.4 of its atom's shortest bond.", "A label such as Cm1 counts that element's sites, in the structure's order.", "The values with spin–orbit coupling rest on a further run, with no atom moved and the spins started along c. All the others leave it out.", "Nearly all the compounds of Cm from which the hull is built are copies of like elements' compounds, so a missing competing phase is likelier than usual.", "The fillings of the 5f orbitals in these states weren't compared, so some of the difference between them may not be a coupling of the spins.", "The gap in r²SCAN is typically 20 to 30% too narrow, by our tests."], "caution": "Some of these results are doubtful; see the notes after them.", "values": {"magnetic_order": "ferrimagnetic", "kind_of_order_is_decided_in_this_method": true, "net_moment_μB_per_formula_unit": 0.0, "site_moments_μB": {"Cm1": 6.32, "Cm2": -6.37}, "with_spin_orbit": {"sizes_of_spin_moments_μB": {"Cm": 6.16}}, "without_it_on_the_same_k_points": {"sizes_of_spin_moments_μB": {"Cm": 6.35}}, "list_of_orders": [{"order": "the ground state's order (spins opposed in all of the Cm1–Cm2 pairs at 3.48 Å, all at 3.71 Å, none of the Cm2–Cm2 pairs at 3.72 Å and all of the Cm1–Cm2 pairs at 5.39 Å)", "energy_meV_per_magnetic_atom": -27}, {"order": "spins opposed in all of the Cm1–Cm2 pairs at 3.48 Å, half at 3.71 Å, half of the Cm2–Cm2 pairs at 3.72 Å and none of the Cm1–Cm2 pairs at 5.39 Å", "energy_meV_per_magnetic_atom": -26}, {"order": "spins opposed in 3/4 of the Cm1–Cm2 pairs at 3.48 Å, 3/4 at 3.71 Å, half of the Cm2–Cm2 pairs at 3.72 Å and 3/4 of the Cm1–Cm2 pairs at 5.39 Å", "energy_meV_per_magnetic_atom": -24}, {"order": "parallel spins", "energy_meV_per_magnetic_atom": 0}]}, "structure": {"cell": {"a": 7.069, "b": 5.433, "c": 9.809}, "sites": [["Cr", "4c", 0.2238, 0.25, 0.0735], ["Cm", "4c", 0.1532, 0.25, 0.4293], ["Cm", "4c", 0.4843, 0.25, 0.6916], ["N", "4c", 0.2949, 0.25, 0.9046], ["N", "4c", 0.4817, 0.25, 0.4149], ["N", "8d", 0.1756, 0.0061, 0.644]], "relaxed_in": "r²SCAN", "starting_structure": "a guess, made by putting other elements into another crystal's structure, with its cell estimated from like compounds, by learned potentials and a fit to DFT's volumes"}, "ground_state": {"method": "r²SCAN", "program": "dft", "energy_above_hull_meV_per_atom": 0}, "notes_on_the_results": {"notes": ["By their coarse meshes of k-points, the list's energies can be several meV off.", "Its opposed Cm moments are equal, as in an antiferromagnet, and it counts as ferrimagnetic only because no symmetry relates their sites. Spins are opposed in all of the Cm1–Cm2 pairs at 3.48 Å and in all at 3.71 Å. The pairs that N bridges at over 140° are Cm–N–Cm at 5.39 Å (171 to 175°), all opposed; and Cm–N–Cm at 5.43 Å (162°), all parallel.", "This is the lowest state found from 54 collinear starts. The list's distances and energies, per Cm, are from rougher runs with fewer k-points, on the structure relaxed from parallel spins. With the full k-points, and relaxed only where that promised a gain, this state lies 27 meV per Cm below parallel spins. Relaxing this order promised next to no gain, so its structure is the one to which the parallel start relaxed. The list leaves out further states, from −24 up."]}}